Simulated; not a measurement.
{"formula": "RaAl4", "space_group": "I4/mmm", "property": "orbital make-up of the electronic states", "method": {"name": "r²SCAN, with Löwdin's projections of the states", "program": "our DFT code", "known_error": "In our tests on 61 crystals, our DFT code and VASP agreed within 0.05 eV on a centre and 1 point on a share nine times in ten, but another choice of orbitals often changes a share by 10 to 60% of itself, and typically moves a centre by 0.1 eV, or by 0.3 for an early metal's d and 0.7 for a metal's p."}, "notes": ["Our DFT code projects the states on free atoms' orbitals, made orthogonal by Löwdin's method, and our own script averages over energy, so counts and shares are approximate.", "A shell's centre is the mean energy of the middle 80% of its filled states, over all its element's atoms, and its marks are the means around their 10% and 90% points. Its count includes its share of the bonds, so a formally empty shell has one too.", "Energies are from the Fermi level, and states are counted down to −17 eV. A shell may have gaps between its marks, so its centre is a mean and needn't be a level. Weight in a distant band can pull a mark far out, and the centre too.", "Densities of states are of both spins, and are converged to about 5%, except beside narrow peaks and in dips. Those at the Fermi level are averaged over about 0.1 eV, so beside a steep edge they take in its tail.", "The rest of the states lies in shells that aren't named, such as most elements' outer s, or in no orbital, as between the atoms. Most metals' empty p shells aren't projected on, so their neighbours' counts and shares take in part of that weight.", "The empty d shell of Ra is projected on for the shares, and not for the counts.", "The d shell of Ra is wide enough to take in part of the neighbours' states, so its weight at the Fermi level can be too high.", "The values leave out spin–orbit coupling.", "The remaining notes are on the crystal's structure and ground state.", "Nearly all the compounds of Ra from which the hull is built are copies of like elements' compounds, so a missing competing phase is likelier than usual."], "structure": {"cell": {"a": 4.644, "c": 11.445}, "sites": [["Ra", "2a", 0, 0, 0], ["Al", "4d", 0, 0.5, 0.25], ["Al", "4e", 0, 0, 0.3785]], "relaxed_in": "r²SCAN", "starting_structure": "a guess, made by putting other elements into another crystal's structure, with its cell estimated from like compounds, by learned potentials and a fit to DFT's volumes"}, "values": {"filled_shells": {"Al 3p": {"electrons_per_atom": 2.3, "centre_eV": -2.88, "lower_mark_eV": -7.5, "upper_mark_eV": -0.8}}, "states_at_the_fermi_level_per_eV_per_atom": 0.23, "mean_states_per_eV_per_atom_in_ranges_from_the_fermi_level": {"−1.5 to 0 eV": 0.43, "−0.3 to 0 eV": 0.19, "0 to 0.3 eV": 0.28, "0 to 1.5 eV": 0.41}, "shares_at_the_fermi_level_percent": {"Al 3p": 62, "Ra 6d": 17, "the rest": 21}, "states_at_the_fermi_level_per_eV_per_atom_of_its_element": {"Ra 6d": 0.19, "Al 3p": 0.18}}, "ground_state": {"method": "r²SCAN", "program": "our DFT code", "energy_above_hull_meV_per_atom": 0, "magnetic_order": "none"}, "notes_on_the_results": {"notes": ["Within 1.5 eV of the Fermi level the density of states, per eV and atom and averaged over about 0.1 eV, is highest (0.74) at −1.40 eV. It stays above half of that from −2.63 to −0.58 eV, which reaches beyond those 1.5 eV. Within 1.5 eV of the Fermi level it is lowest (0.17) at −0.15 eV."]}, "run_times": {"this_property": ["Our DFT code, r²SCAN single point with density of states, 2 runs (5 atoms, 8×8×8 k-mesh, 15×15×15 k-mesh for the density of states): 30 s each on 4 vCPUs (Intel Xeon).", "Of these, the runs added for the analysis of the shells (methods run: r²SCAN) used 2.0 vCPU-minutes.", "Of these, the runs added for the analysis of the Fermi level (methods run: r²SCAN) used 2.0 vCPU-minutes.", "A calculation may also rest on runs that weren't added for it."]}}